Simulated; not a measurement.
{"reaction": "MoO2Br2 + SiH4 → MoO2(SiH3)Br + HBr", "what": "Silylation in the gas: the SiH3 of SiH4 takes the place of Br on Mo, and that leaves with its H.", "about": "One reaction of two uncharged molecules in the gas. The first is a precursor for atomic layer or chemical vapour deposition, a fragment of one or the product of its earlier exchanges, and the other a co-reactant, etchant, by-product or radical that it may meet. Such reactions run where doses overlap, and are only analogues of those on a surface. The reaction was listed by rule, so the same pair may react faster in another way, and its molecules may never have been made. Each is taken as a monomer, though some, such as BH3 and many of Al's, dimerise. Formulas show which atoms are joined, and no multiple bonds.", "method": {"program": "PySCF 2.15.1, in Gaussian basis sets with density fitting. Elements beyond Kr have scalar-relativistic core potentials, and lighter ones no relativity.", "search": "The learned potential OrbMol-v2 searched each molecule's shapes, conformers and spins. It sought the path from random guesses with the bonds half made, and by drawing the free molecules together, and followed each saddle down on both sides. Isomers of one complex are taken to interconvert freely.", "structures": "The lowest few forms of each molecule and the lowest path's saddles were relaxed in ωB97X-D3(BJ), in def2-TZVP with def2-SVP on C and H. So were that path's intermediates, and the reactants' complex and the deepest one where the potential binds them by over 34 kJ/mol, in one whole spin. That functional also gave the harmonic vibrations (by finite differences), the dipoles, the Mayer bond orders and the Hirshfeld charges, whose free atoms are spherical, spin-restricted Hartree–Fock ones.", "energies": "Single points on those structures in def2-TZVPD, with no counterpoise correction. ωB97M-V is the main method, and each molecule has the spin that is lowest in it. Open shells are unrestricted, and so is a singlet saddle, pair's complex or molecule with a partly filled d shell, where ωB97X-D3(BJ) finds that lower. Those states were tested for stability only in that functional, from which the others start. The d⁰ molecules of Cr, Ru and Os were tested too, unless a doubt says otherwise, but are taken as open shells only where all four functionals prefer that by 8 kJ/mol or more, since exact exchange favours it. Other singlet molecules are restricted and untested. r²SCAN has no exact exchange, and usually puts barriers too low. Spin–orbit coupling is left out, but for the levels of free O, OH and halogen atoms, which are from separate first-order PBE0 runs in our DFT code.", "CCSD(T)": "On restricted Hartree–Fock orbitals with a frozen core, in def2-TZVPP, plus MP2's change on going to def2-QZVPP. It isn't extrapolated to a complete basis. Transition metals' outer s and p shells, and the d shells of Ga to Br and In to I, are correlated in these valence bases with no counterpoise correction, which overbinds their saddles and complexes (by up to 26 kJ/mol, or 39%, in a few tests in MP2).", "thermal_terms": "Ideal gases at 1 bar, of rigid rotors with unscaled harmonic vibrations, each in one conformer. The entropy of modes under about 100 cm⁻¹ is damped by Grimme's formula. All the methods share these terms.", "rates": "Transition-state theory from the free reactants over each saddle, with Eckart's tunnelling. That is in series with their meeting, as hard spheres 5 Å across, and with the products' parting, by detailed balance with such a meeting (or for a single product, with its falling apart at kT/h). They're forward rates, in the limit of high pressure, with any complex in a steady state. An error of 10 kJ/mol changes one eightfold at 300 °C. The shared entropies' error can be tenfold too, and isn't in the spread."}, "known_errors": ["Against measurements on small molecules, ωB97M-V missed three of our five marks. Its reaction enthalpies are off by 7 kJ/mol on average (8%) in 27 cases with no transition metal, which passed, and by 20 (24%) in 14 with one, which missed. Its 16 rates of abstraction are off threefold on average, which passed. Its 12 other rates are off twentyfold, and their changes between like cases by 106%, which missed. The worst are its only two of transition metals: Ti(NMe2)4 with NH3 is ten million times too slow, for no known reason, and Fe(CO)4 with H2, which changes spin, 20,000 times too fast. Its 20 activation energies are off by 7 kJ/mol (42%), which missed. In that order CCSD(T), which lacks that Ti case, is off by 6%, 16%, elevenfold, eightfold and 21%. Four more cases have no calculated rate. Nearly all the rates are of silanes and germanes, and none is of Mo, W, Ru, Rh or Ir, nor of an exchange between centres, a silylation, an addition to an oxo or a transfer of O.", "In 47 random cases with a rate, most of them small, a separate search from other random starts gave one over ten times higher in 1 (2%), by 300,000 times, and over ten times lower in 2.", "DFT refines only the potential's lowest saddle for a stage, unless that fails. "], "molecules": {"MoO2Br2": {"spin": "singlet", "reacting_bonds": ["Mo–Br 2.38 Å, order 1.03"], "charges_e": ["Mo +0.83"], "dipole_D": 1.25, "symmetry_number": 2}, "SiH4": {"spin": "singlet", "reacting_bonds": ["H–Si 1.48 Å, order 0.96"], "dipole_D": 0.0, "symmetry_number": 12}, "MoO2(SiH3)Br": {"spin": "singlet", "reacting_bonds": ["Mo–Si 2.55 Å, order 0.94"], "charges_e": ["Mo +0.75"], "dipole_D": 1.87, "symmetry_number": 1}, "HBr": {"spin": "singlet", "reacting_bonds": ["H–Br 1.42 Å, order 0.99"], "dipole_D": 0.95, "symmetry_number": 1}}, "reaction_enthalpy_at_298_K_kJ_mol": {"ωB97M-V": 110.5, "PW6B95-D3(BJ)": 116.3, "PBE0-D3(BJ)": 111.8, "r²SCAN-D4": 126.4, "CCSD(T)": 116.6, "range": "15.9 kJ/mol, 14% of their mean size", "signs": "agree"}, "of_which_zero_point_kJ_mol": -4.3, "reaction_entropy_at_298_K_J_mol_K": 20.1, "ωB97M-V_reaction_free_energy_at_1_bar_kJ_mol": {"100 °C": 103.2, "200 °C": 101.1, "300 °C": 99.0, "400 °C": 96.7}, "paths": [{"whole_spin": "singlet", "tries": 192, "path": "The lowest found. A lower one may exist.", "stages": [{"saddle_between": "the reactants' complex and the products' complex, by descents in DFT", "imaginary_mode_cm-1": "440i", "enthalpy_over_the_free_reactants_at_298_K_kJ_mol": {"ωB97M-V": 163.8, "PW6B95-D3(BJ)": 157.1, "PBE0-D3(BJ)": 144.6, "r²SCAN-D4": 154.3, "CCSD(T)": 159.8, "range": "19.2 kJ/mol, 12% of their mean size", "signs": "agree"}, "of_which_zero_point_kJ_mol": -3.5, "entropy_at_298_K_J_mol_K": -129.8, "parting": ["Mo–Br 2.78 Å, order 0.50", "H–Si 2.01 Å, order 0.15"], "forming": ["Mo–Si 2.65 Å, order 0.75", "H–Br 1.55 Å, order 0.61"], "other_bonds_between_the_two": ["Mo–H 2.10 Å, order 0.16"], "charge_on_the_first_reactants_atoms_e": -0.08, "structure_Å": "Mo 0.00 0.00 0.00; Br -2.58 1.02 0.17; Br 0.54 2.37 0.14; O 1.23 -0.72 0.87; O 0.09 -0.55 -1.56; Si -1.19 -2.10 1.08; H -0.98 -1.93 2.54; H -2.02 -0.40 0.40; H -0.39 -3.19 0.50; H -2.64 -2.36 0.84"}]}], "rates": {"°C": [100, 200, 300, 400], "log10_rate_constant_cm3_per_molecule_and_s": {"ωB97M-V": [-36.1, -31.1, -27.8, -25.4], "PW6B95-D3(BJ)": [-35.2, -30.4, -27.2, -24.9], "PBE0-D3(BJ)": [-33.4, -29.0, -26.0, -23.9], "r²SCAN-D4": [-34.8, -30.0, -26.9, -24.7], "CCSD(T)": [-35.5, -30.6, -27.4, -25.1], "range": [2.7, 2.1, 1.8, 1.5]}, "ωB97M-V_log10_chance_per_collision": [-26.7, -21.8, -18.5, -16.2], "ωB97M-V_limited_at_300_°C_by": "a saddle", "ωB97M-V_tunnelling_factor_at_the_highest_saddle": [1.1, 1.1, 1.1, 1.0]}, "doubts": ["Some of these results are doubtful; see the notes after them."], "notes_on_the_results": {"doubts": ["In ωB97X-D3(BJ) MoO2(SiH3)Br has a singlet form at least 21 kJ/mol lower, in which a new O–Si bond has formed, so it may not last."]}, "run_times": ["search over shapes, conformers and spins, with the learned potential OrbMol-v2, 4 runs (2 to 8 atoms): 13 to 26 s each on 4 vCPUs (AMD EPYC, Intel Xeon).", "ωB97X-D3(BJ) relaxations and vibrations, and single points in four functionals, in PySCF, 2 runs (5 to 8 atoms): 280 to 429 s each on 8 vCPUs (AMD EPYC).", "ωB97X-D3(BJ) relaxations and vibrations, and single points in four functionals, in PySCF, 2 runs (2 to 5 atoms): 10 to 24 s each on 4 vCPUs (AMD EPYC).", "search for a reaction's path, with the learned potential OrbMol-v2, 2 runs (10 atoms): 223 to 262 s each on 16 vCPUs (AMD EPYC, Intel Xeon).", "ωB97X-D3(BJ) saddle search and vibrations, and single points in four functionals, in PySCF (10 atoms): 2,162 s on 8 vCPUs (AMD EPYC).", "CCSD(T) in a triple-zeta basis, and MP2 in that and a quadruple-zeta one, in PySCF, 2 runs (8 to 10 atoms): 616 to 2,042 s each on 16 vCPUs (AMD EPYC).", "CCSD(T) in a triple-zeta basis, and MP2 in that and a quadruple-zeta one, in PySCF (5 atoms): 796 s on 8 vCPUs (AMD EPYC).", "CCSD(T) in a triple-zeta basis, and MP2 in that and a quadruple-zeta one, in PySCF, 2 runs (2 to 5 atoms): 6 to 38 s each on 4 vCPUs (AMD EPYC)."]}